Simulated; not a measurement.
{"formula": "Y6NiRh", "space_group": "Pmc2_1", "property": "Bader charges", "method": {"name": "r²SCAN, with Bader's analysis of the density", "program": "our DFT code", "known_error": "In our tests on over 100 crystals, our DFT code's and VASP's mean charges of an element differed by 0.01 e in the median, and by about 0.3 e at most, in perchlorates, where our DFT code's match a calculation with all the electrons."}, "notes": ["Sites are numbered by element in the order of the structure's list, and are given only where an element's atoms differ by 0.05 e or more.", "A Bader charge is not an oxidation state: in a salt it's usually smaller, and in an alloy it also counts how the atoms share the space.", "Our own script averages the atoms' charges, and gives any maximum of the density on a bond between two like atoms of a non-metal or metalloid to those atoms.", "Electrons between the atoms, as in an electride, count as an atom's unless the density has a maximum there."], "caution": "The crystal's structure or ground state is in some doubt; see the notes after the results.", "structure": {"cell": {"a": 9.708, "b": 6.358, "c": 7.001}, "sites": [["Y", "2a", 0, 0.1064, 0], ["Y", "2b", 0.5, 0.3899, 0.0751], ["Y", "4c", 0.1817, 0.4285, 0.3654], ["Y", "4c", 0.3153, 0.0718, 0.7099], ["Ni", "2a", 0, 0.3075, 0.6534], ["Rh", "2b", 0.5, 0.1961, 0.4201]], "relaxed_in": "r²SCAN", "starting_structure": "a guess, made by putting other elements into another crystal's structure, and relaxing or resizing it with learned potentials"}, "values": {"mean_charges_e": {"Y": 0.92, "Ni": -2.61, "Rh": -2.89}, "charges_of_unlike_sites_e": {"Y1": 1.01, "Y2": 1.12, "Y3": 0.82, "Y4": 0.87}, "mean_basin_volumes_Å3": {"Y": 24.0, "Ni": 33.9, "Rh": 38.0}}, "ground_state": {"method": "r²SCAN", "program": "our DFT code", "energy_above_hull_meV_per_atom": 4, "magnetic_order": "ferromagnetic"}, "notes_on_the_results": {"notes": ["The remaining notes are on the crystal's structure and ground state.", "DFT often gives a metal weak moments that the real one lacks, so this one's may not be real."]}, "run_times": {"this_property": ["Our DFT code, r²SCAN single point with Bader charges (16 atoms, 240 k-points, spin-polarised): 2.5 min on 16 vCPUs (AMD EPYC)."]}}